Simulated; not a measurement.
{"property": "how strain changes a point defect's energies", "host": "wurtzite ZnO", "formula": "ZnO", "defect": "Hf on a site of Zn", "symbol": "Hf_Zn", "method": "Plane-wave PAW DFT, in a supercell of 140 sites with one k-point away from Γ, Gaussian smearing of 0.01 eV and no symmetry, at 0 K and without vibrations, dispersion or spin–orbit coupling. Each charge starts from its own lowest site, structure and spin, which a search of many sites, rebonded shapes and random moves had found in r²SCAN and HSE06, without strain. HSE06 relaxed the atoms to 0.005 eV/Å without strain, and to 0.01 at each strain of the series. DD-r²SCAN and r²SCAN each moved the atoms again, without strain. Each method has its own lattice and elastic constants, and its cutoff's middle is 510 eV in HSE06, 570 eV in DD-r²SCAN and 570 eV in r²SCAN. DD-r²SCAN is a dielectric-dependent global hybrid on r²SCAN, whose 23.1% of exact exchange is the inverse of r²SCAN's optical permittivity. Each relaxed cell was searched for lower electronic states. A strained one starts from the unstrained structure and magnetic order, so another form may come lower under strain. Dipoles come from the stress less the perfect supercell's, averaged over the defect's own symmetry. Charged formation energies have Kumagai and Oba's correction, with r²SCAN's static permittivity and its slope in the strain. Their dipoles take the band edge's own slope, in place of the program's estimated offset.", "known_error": "Against measurements, and as a share of their mean size, HSE06 missed the volumes of 12 dopants in Si, Ge, GaAs and diamond by 20% on average, the pressure shifts of 16 levels in Si, Ge, GaAs and InP by 19%, and the traceless dipoles of 6 defects in Si and diamond by 26%, with every clear sign right. Most of those levels' shifts are largely the band's own. No other host was checked, and so no oxide or nitride.", "definitions": "Strain and stress are positive in tension. The conventional cell's a lies along x and its b in the plane of x and y, and tensors are listed as xx, yy, zz, yz, xz and xy. The elastic dipole is minus the formation energy's slope in the strain, with the atoms' chemical potentials fixed. The relaxation volume is that energy's slope in the pressure, where 1 Å³ is 6.24 meV/GPa. It's the crystal's change of volume at a fixed number of sites. An atom's listed neighbours are only its nearest, and may leave out bonds that are over about a tenth longer. A charged defect's values depend on where its electrons go, and have the Fermi level tied to the valence band's top unless they name the conduction band. Where a strain splits either edge, dipoles and slopes take its mean, while the series takes the highest valence state and the lowest conduction one. Under biaxial strain the crystal is a film on the named plane with a free face, and under uniaxial stress a bar along the named direction with free sides, both by linear elasticity. The values hold only for the printed form and its copies under the host's symmetry. Any form on an unlike site or along an unlike bond (basal instead of along c, or the reverse) wasn't strained, though it can lie close in energy and have slopes of the other sign.", "notes": ["At a biaxial strain of +2% in HSE06, the charge +2 may have changed its form, as an atom moved 0.47 Å and its energy is 38 meV lower than the stresses account for."], "host_crystal": {"space_group": "P6_3mc", "a_b_c_Å": {"HSE06": [3.249, 3.249, 5.221], "DD-r²SCAN": [3.226, 3.226, 5.176], "r²SCAN": [3.236, 3.236, 5.211]}, "volume_per_atom_Å3": {"HSE06": 11.94, "DD-r²SCAN": 11.66, "r²SCAN": 11.81}, "bulk_modulus_GPa": {"HSE06": 145, "DD-r²SCAN": 158, "r²SCAN": 150}, "elastic_constants_in_HSE06_GPa": {"C11": 213, "C12": 121, "C13": 105, "C33": 219, "C44": 43, "C66": 46}, "band_gap_eV": {"HSE06": 2.52, "DD-r²SCAN": 3.41, "r²SCAN": 1.26}, "gap_under_pressure_meV_per_GPa": {"HSE06": 16.1, "DD-r²SCAN": 15.4, "r²SCAN": 10.3}, "dipole_to_add_per_unit_charge_for_the_conduction_band_in_HSE06_eV": [1.6, 1.6, 3.6, 0.0, 0.0, 0.0]}, "states": [{"charge": 2, "net_spin_μB": 0, "structure_in_HSE06": {"point_group_within_0.1_Å": "3m", "in_words": "One Hf has 4 O at 1.96 to 1.97 Å, and lies on a site of Zn, which in the perfect crystal has 4 neighbours at a mean 1.98 Å.", "nearest_atoms_Å": ["Hf 0.00 0.00 0.00", "O 1.64 0.95 -0.54", "O 0.00 -1.89 -0.54", "O -1.64 0.95 -0.54", "O 0.00 0.00 1.97"]}, "Bader_charges_and_volumes_in_HSE06": "Hf +2.62 e and 11.7 Å³; the perfect host's O -1.31 e and 13.4 Å³; the perfect host's Zn +1.31 e and 10.4 Å³", "elastic_dipole_eV": {"HSE06": [13.0, 13.0, 7.7, 0.0, 0.0, 0.0], "DD-r²SCAN": [13.8, 13.8, 7.7, 0.0, 0.0, 0.0], "r²SCAN": [13.7, 13.7, 8.8, 0.0, 0.0, 0.0]}, "relaxation_volume_Å3": {"HSE06": 12.3, "DD-r²SCAN": 11.8, "r²SCAN": 12.8}, "relaxation_volume_with_the_Fermi_level_at_the_conduction_band_Å3": {"HSE06": 17.5, "DD-r²SCAN": 16.8, "r²SCAN": 16.1}, "slopes_of_the_formation_energy": {"meV_per_%_of_biaxial_strain": {"(0 0 1)": {"HSE06": -186, "DD-r²SCAN": -198, "r²SCAN": -184}}, "meV_per_%_of_strain_under_uniaxial_stress": {"[1 0 0]": {"HSE06": -52, "DD-r²SCAN": -54, "r²SCAN": -48}}}}], "agreement_of_the_methods": "Each of the defect's volumes and slopes has 3 methods. Of the 4 that aren't close to zero, they agree on every sign, and their range is a median 8% of the largest size.", "series_in_HSE06": {"hydrostatic_pressure": {"volume_change_%": [-1.5, 0.0, 1.5], "pressure_GPa": [2.25, 0.0, -2.1], "band_gap_eV": [2.559, 2.524, 2.489], "charge_+2": {"change_in_formation_energy_meV": [164, 0, -163], "the_same_at_the_conduction_band_meV": [234, 0, -233], "mean_distance_from_Hf_to_its_4_nearest_O_Å": [1.963, 1.966, 1.969]}}, "biaxial_strain_on_(0 0 1)": {"strain_%": [-2.0, -1.0, 0.0, 1.0, 2.0], "stress_GPa": [-4.88, -2.39, 0.0, 2.27, 4.43], "volume_change_per_unit_strain": 1.04, "band_gap_eV": [2.508, 2.519, 2.524, 2.523, 2.516], "rise_of_the_valence_top_beyond_its_mean_slope_meV": [2, 1, 0, 1, 3], "charge_+2": {"change_in_formation_energy_meV": [351, 182, 0, -200, -506], "the_same_at_the_conduction_band_meV": [319, 172, 0, -202, -522], "mean_distance_from_Hf_to_its_4_nearest_O_Å": [1.958, 1.961, 1.966, 1.973, 2.01]}}, "uniaxial_stress_along_[1 0 0]": {"strain_%": [-1.0, 0.0, 1.0], "stress_GPa": [-1.33, 0.0, 1.3], "volume_change_per_unit_strain": 0.29, "band_gap_eV": [2.506, 2.524, 2.507], "rise_of_the_valence_top_beyond_its_mean_slope_meV": [17, 0, 16], "charge_+2": {"change_in_formation_energy_meV": [86, 0, -23], "the_same_at_the_conduction_band_meV": [50, 0, -57], "mean_distance_from_Hf_to_its_4_nearest_O_Å": [1.965, 1.966, 1.968]}}}, "run_times": ["HSE06 relaxation and search for lower states of the perfect supercell, in the DFT code (140 atoms): 24 s on one H200.", "HSE06 relaxation and search for lower states, in the DFT code, 2 runs (140 atoms): 28 to 36 s each on one H100.", "HSE06 relaxations and searches for lower states under strain of the perfect supercell, in the DFT code (140 atoms): 40 s on one H100.", "HSE06 relaxations and searches for lower states under strain of the perfect supercell, in the DFT code, 2 runs (140 atoms): 40 to 72 s each on one H200.", "HSE06 relaxations and searches for lower states under strain, in the DFT code (140 atoms): 221 s on one H100.", "DD-r²SCAN relaxation and search for lower states of the perfect supercell, in the DFT code (140 atoms): 31 s on one H200.", "DD-r²SCAN relaxation and search for lower states, in the DFT code (140 atoms): 37 s on one H100.", "r²SCAN relaxation and search for lower states of the perfect supercell, in the DFT code (140 atoms): 112 s on 8 vCPUs (AMD EPYC).", "r²SCAN relaxation and search for lower states, in the DFT code (140 atoms): 471 s on 8 vCPUs (Intel Xeon)."]}